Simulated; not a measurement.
{"formula": "VRh4Zn3", "space_group": "R-3m", "property": "plasma frequency and Fermi velocity", "method": {"name": "r²SCAN", "program": "The DFT code and BoltzTraP2 26.3.1", "known_error": "In our tests on 28 metals, its plasma frequencies missed the measured ones by 13% in the median and were mostly too high, most of all in the magnets Fe and FeSn, at 1.7 and 2.6 times the measured."}, "notes": ["BoltzTraP2 interpolated the bands from 213 irreducible k-points. The sums over the Fermi surface are at 300 K, without spin–orbit coupling. The plasma frequency is Drude's, unscreened. All electrons are taken to have one mean free path λ, which isn't calculated. Correlations that make electrons heavier are left out."], "values": {"plasma_frequency_eV": 3.13, "rms_fermi_velocity_1e5_m_per_s": 3.49, "resistivity_times_mean_free_path_1e-16_ohm_m2": 18.4, "lowest_plasma_frequency_eV": 2.57, "highest_plasma_frequency_eV": 3.38, "resistivity_times_mean_free_path_along_best_axis_1e-16_ohm_m2": 15.9, "resistivity_times_mean_free_path_along_worst_axis_1e-16_ohm_m2": 27.0}, "structure": {"cell": {"a": 4.229, "c": 20.62}, "sites": [["V", "3a", 0, 0, 0], ["Rh", "6c", 0, 0, 0.1222], ["Rh", "6c", 0, 0, 0.3732], ["Zn", "3b", 0, 0, 0.5], ["Zn", "6c", 0, 0, 0.2487]], "relaxed_in": "r²SCAN", "starting_structure": "a guess, made by putting other elements into another crystal's structure, and relaxing or resizing it with learned potentials"}, "ground_state": {"method": "r²SCAN", "program": "dft", "energy_above_hull_meV_per_atom": 2, "magnetic_order": "none"}, "notes_on_the_results": {"notes": ["The plasma frequency is 3.38 eV in the ab plane and 2.57 along c, with a root mean square of 3.13. On their own k-mesh, these sums have 0.41 states per eV and atom at the Fermi level.", "The resistivity times λ is 15.9 × 10⁻¹⁶ Ω m² in the ab plane and 27.0 along c, with a harmonic mean of 18.4."]}, "run_times": {"this_property": ["r²SCAN single point with band energies (8 atoms, 500 k-points, bands at 98 k-points): 20 s on 4 vCPUs (Intel Xeon).", "r²SCAN single point with band energies, 2 runs (8 atoms, 500 k-points): 13 s (bands at 213 k-points) and 17 s (bands at 320 k-points) on 16 vCPUs (Intel Xeon).", "BoltzTraP2, band interpolation and Boltzmann transport, 2 runs (8 atoms, 4 bands): 3 s (98 irreducible k-points) and 3 s (213 irreducible k-points) on 4 vCPUs (AMD EPYC).", "Together these used 9.7 vCPU-minutes."]}}